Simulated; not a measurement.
{"solid": "IrP3", "about": "A crystal that was tested as a rival to conductors in their atomic layer deposition. It may be unstable, or no solid at these temperatures. It was relaxed from a database's structure, with no shaking. No other forms were searched, so this needn't be the lowest or the usual one.", "method": "Plane-wave PAW DFT, with no Hubbard U or spin–orbit coupling. rev-vdW-DF2 made the structures, and the other functionals are single points on those. Each energy had a search for lower electronic states, and is extrapolated to no smearing. optB88-vdW is close kin to rev-vdW-DF2, so their agreement shows little, and RPBE has no dispersion, which leaves layered and molecular crystals strained or unbound. Every functional's thermal terms come from rev-vdW-DF2's harmonic phonons (by phonopy), at a fixed volume, with no electronic, magnetic or configurational entropy. Melting, sublimation and other changes of phase are ignored.", "lab_check": "This sort of solid hasn't been checked against measurements here.", "formation_in_eV_an_atom": {"from": "solid Ir and black phosphorus", "static_energy": {"rev-vdW-DF2": -0.654, "r²SCAN+rVV10": -0.74, "optB88-vdW": -0.637, "RPBE": -0.668}, "agreement_on_that": "The methods agree on the sign, and range over 0.10 eV an atom, or 15% of their mean.", "enthalpy_at_298_K": {"rev-vdW-DF2": -0.65, "r²SCAN+rVV10": -0.735, "optB88-vdW": -0.632, "RPBE": -0.663}, "free_energy_at_200_°C": {"rev-vdW-DF2": -0.616, "r²SCAN+rVV10": -0.702, "optB88-vdW": -0.599, "RPBE": -0.63}, "free_energy_at_300_°C": {"rev-vdW-DF2": -0.609, "r²SCAN+rVV10": -0.694, "optB88-vdW": -0.592, "RPBE": -0.623}, "free_energy_at_400_°C": {"rev-vdW-DF2": -0.601, "r²SCAN+rVV10": -0.687, "optB88-vdW": -0.584, "RPBE": -0.615}}, "in_rev-vdW-DF2": {"space_group": "Im-3 (204)", "volume_in_Å³_an_atom": 16.43, "shortest_distances_in_Å": {"Ir–P": 2.36, "P–P": 2.255}, "structure": {"cell": {"a_Å": 6.99, "b_Å": 6.99, "c_Å": 6.99, "alpha": 109.471, "beta": 109.471, "gamma": 109.471}, "fractional_positions": "P 0.1397 0.7857 0.6460; P 0.1397 0.4937 0.3540; P 0.8603 0.5063 0.6460; P 0.3540 0.1397 0.4937; P 0.8603 0.2143 0.3540; P 0.6460 0.1397 0.7857; P 0.5063 0.6460 0.8603; P 0.6460 0.8603 0.5063; P 0.4937 0.3540 0.1397; P 0.3540 0.8603 0.2143; P 0.2143 0.3540 0.8603; P 0.7857 0.6460 0.1397; Ir 0.5000 0.0000 0.0000; Ir 0.5000 0.5000 0.5000; Ir 0.0000 0.5000 0.0000; Ir 0.0000 0.0000 0.5000"}, "phonons": {"atoms_in_the_supercell": 32, "highest_in_cm⁻¹_with_no_LO–TO_splitting": 506, "zero_point_energy_in_eV_an_atom": 0.057, "entropy_at_298_K_in_J/K_a_mole_of_formula_units": 80.1}}, "Kohn–Sham_gap_in_eV_on_the_k-mesh,_which_can_miss_the_band_edges_or_a_crossing": {"rev-vdW-DF2": 0.15, "r²SCAN+rVV10": 0.32, "optB88-vdW": 0.19, "RPBE": 0.18}, "run_times": ["rev-vdW-DF2 relaxation of a crystal (16 atoms): 7 s on 16 vCPUs (AMD EPYC).", "rev-vdW-DF2 single point, with a search for lower electronic states (16 atoms): 11 s on 16 vCPUs (AMD EPYC).", "r²SCAN+rVV10 single point, with a search for lower electronic states (16 atoms): 32 s on 16 vCPUs (AMD EPYC).", "optB88-vdW single point, with a search for lower electronic states (16 atoms): 16 s on 16 vCPUs (AMD EPYC).", "RPBE single point, with a search for lower electronic states (16 atoms): 10 s on 16 vCPUs (AMD EPYC).", "rev-vdW-DF2 forces for phonopy's finite displacements, in the DFT code (32 atoms): 30 s on 16 vCPUs (AMD EPYC)."]}